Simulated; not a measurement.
{"formula": "NaScAt4", "space_group": "P2/m", "property": "Bader charges", "method": {"name": "r²SCAN+rVV10, with Bader's analysis of the density", "program": "our DFT code", "known_error": "In our tests on over 100 crystals, our DFT code's and VASP's mean charges of an element differed by 0.01 e in the median, and by about 0.3 e at most, in perchlorates, where our DFT code's match a calculation with all the electrons."}, "notes": ["Sites are numbered by element in the order of the structure's list, and are given only where an element's atoms differ by 0.05 e or more.", "A Bader charge is not an oxidation state: in a salt it's usually smaller, and in an alloy it also counts how the atoms share the space.", "Our own script averages the atoms' charges, and gives any maximum of the density on a bond between two like atoms of a non-metal or metalloid to those atoms.", "The values leave out spin–orbit coupling.", "The remaining notes are on the crystal's structure and ground state.", "Nearly all the compounds of At from which the hull is built are copies of like elements' compounds, so a missing competing phase is likelier than usual.", "Spin–orbit coupling, left out unless a result names it, is strong in At. In our r²SCAN tests it raised four astatides' formation energies by 0.2 eV per At atom, lowered KAtF₄'s by as much, and narrowed the astatides' gaps by up to 0.9 eV.", "The gap in r²SCAN+rVV10 is typically 20 to 30% too narrow, by our tests.", "With spin–orbit coupling a gap in r²SCAN+rVV10 is usually too narrow, so it needn't be nearer the real one than the gap without."], "structure": {"cell": {"a": 7.007, "b": 4.321, "c": 7.796, "beta": 88.76}, "sites": [["Na", "1a", 0, 0, 0], ["Sc", "1f", 0, 0.5, 0.5], ["At", "2m", 0.2503, 0, 0.65], ["At", "2n", 0.2577, 0.5, 0.1939]], "relaxed_in": "r²SCAN+rVV10", "starting_structure": "a guess, made by putting other elements into a known structure and scaling its cell"}, "values": {"mean_charges_e": {"Na": 0.85, "Sc": 1.74, "At": -0.65}, "charges_of_unlike_sites_e": {"At1": -0.62, "At2": -0.67}, "mean_basin_volumes_Å3": {"Na": 9.9, "Sc": 12.3, "At": 53.2}}, "ground_state": {"method": "r²SCAN+rVV10", "program": "our DFT code", "energy_above_hull_meV_per_atom": 27, "magnetic_order": "none"}, "run_times": {"this_property": ["Our DFT code, r²SCAN+rVV10 single point with Bader charges (6 atoms, 168 k-points): 60 s on 4 vCPUs (Intel Xeon)."]}}